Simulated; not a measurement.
{"series": "added HX (2.2 per nm², or 1/6 for each (1×1) cell of the unreconstructed face), on hydroxylated MgO(111), with 13.1 bridging OH per nm²", "what_changes": "the halogen X", "about": "These values are gathered from the members' own records, and the series may have further members that aren't given here. A pair of members is compared in the methods that have both. The methods disagree on it if two put it in opposite orders, each by more than any stated margin, and it's otherwise too close to tell if one is within that margin. Signs are counted likewise. A percentage is null where the mean size is within the margin. Agreement between methods doesn't show that they're right.", "quantities": [{"quantity": "the mean energy of HX(g) → HX(surface, split or whole), in eV", "methods_and_checks": ["r²SCAN+rVV10, on the lowest structures that a search on learned potentials and DFT's relaxations found. A mean or a change counts from the starting surface. RPBE, rev-vdW-DF2 and HSE06 are single points on the r²SCAN+rVV10 structures and lattice, and of those only rev-vdW-DF2 has dispersion. The cell keeps the untreated lattice, so a modified layer can be strained. Energies have no zero-point, thermal or spin–orbit terms, and none is a barrier. These values haven't been checked against measurements."], "members": [{"member": "F", "note": "Back bonds broken in the cell: 6 (6 of them to the starting surface's bridging OH, NHₓ or F). Added atoms that lie beneath a neighbour, other than H on N, O or a halogen: 0. Still whole: 0 of the 2 HF. Formed, and still on the surface: 2 H₂O.", "r²SCAN+rVV10": -1.54, "RPBE": -1.29, "rev-vdW-DF2": -1.46, "HSE06": -1.39}, {"member": "Cl", "note": "The added atoms lie on the surface, and break none of its back bonds. Still whole: 1 of the 2 HCl. Formed, and still on the surface: 1 H₂O (1 bonded to an atom of the surface).", "r²SCAN+rVV10": -0.91, "RPBE": -0.53, "rev-vdW-DF2": -0.86, "HSE06": -0.73}], "agreement": {"margin": 0.03, "all methods": {"on_each_member's_sign": {"agree": 2, "disagree": 0}, "on_each_pair's_order": {"agree": 1, "disagree": 0}}, "RPBE against r²SCAN+rVV10": {"on_each_member's_sign": {"agree": 2, "disagree": 0}, "on_each_pair's_order": {"agree": 1, "disagree": 0}, "mean_difference": 0.315, "mean_absolute_difference_as_percent_of_the_mean_size": 25.7, "mean_absolute_difference_in_changes_between_members_as_percent_of_their_mean_size": 20.6}, "rev-vdW-DF2 against r²SCAN+rVV10": {"on_each_member's_sign": {"agree": 2, "disagree": 0}, "on_each_pair's_order": {"agree": 1, "disagree": 0}, "mean_difference": 0.065, "mean_absolute_difference_as_percent_of_the_mean_size": 5.3, "mean_absolute_difference_in_changes_between_members_as_percent_of_their_mean_size": 4.8}, "HSE06 against r²SCAN+rVV10": {"on_each_member's_sign": {"agree": 2, "disagree": 0}, "on_each_pair's_order": {"agree": 1, "disagree": 0}, "mean_difference": 0.165, "mean_absolute_difference_as_percent_of_the_mean_size": 13.5, "mean_absolute_difference_in_changes_between_members_as_percent_of_their_mean_size": 4.8}}}, {"quantity": "the rise of the vacuum level over the slab's inside, in eV", "methods_and_checks": [{"for": ["F"], "about": "r²SCAN+rVV10, on the lowest structures that a search on learned potentials and DFT's relaxations found. A mean or a change counts from the starting surface. RPBE, rev-vdW-DF2 and HSE06 are single points on the r²SCAN+rVV10 structures and lattice, and of those only rev-vdW-DF2 has dispersion. The cell keeps the untreated lattice, so a modified layer can be strained. Energies have no zero-point, thermal or spin–orbit terms, and none is a barrier. These values haven't been checked against measurements. A rebuilt layer's shift of levels depends on the structure that its search ended in, which all the methods share. In 76 such layers a second search moved it by a mean 22% (0.24 eV) in r²SCAN+rVV10, and by up to 2 eV, with a change of sign. It moved 78 plain overlayers' shifts by a mean 4%, and seven of those by 0.05 to 0.5 eV."}, {"for": ["Cl"], "about": "r²SCAN+rVV10, on the lowest structures that a search on learned potentials and DFT's relaxations found. A mean or a change counts from the starting surface. RPBE, rev-vdW-DF2 and HSE06 are single points on the r²SCAN+rVV10 structures and lattice, and of those only rev-vdW-DF2 has dispersion. The cell keeps the untreated lattice, so a modified layer can be strained. Energies have no zero-point, thermal or spin–orbit terms, and none is a barrier. These values haven't been checked against measurements."}], "members": [{"member": "F", "r²SCAN+rVV10": 1.27, "RPBE": 1.23, "rev-vdW-DF2": 1.23, "HSE06": 1.32}, {"member": "Cl", "r²SCAN+rVV10": 2.63, "RPBE": 2.58, "rev-vdW-DF2": 2.54, "HSE06": 2.69}], "agreement": {"margin": 0.03, "all methods": {"on_each_member's_sign": {"agree": 2, "disagree": 0}, "on_each_pair's_order": {"agree": 1, "disagree": 0}}, "RPBE against r²SCAN+rVV10": {"on_each_member's_sign": {"agree": 2, "disagree": 0}, "on_each_pair's_order": {"agree": 1, "disagree": 0}, "mean_difference": -0.045, "mean_absolute_difference_as_percent_of_the_mean_size": 2.3, "mean_absolute_difference_in_changes_between_members_as_percent_of_their_mean_size": 0.7}, "rev-vdW-DF2 against r²SCAN+rVV10": {"on_each_member's_sign": {"agree": 2, "disagree": 0}, "on_each_pair's_order": {"agree": 1, "disagree": 0}, "mean_difference": -0.065, "mean_absolute_difference_as_percent_of_the_mean_size": 3.3, "mean_absolute_difference_in_changes_between_members_as_percent_of_their_mean_size": 3.7}, "HSE06 against r²SCAN+rVV10": {"on_each_member's_sign": {"agree": 2, "disagree": 0}, "on_each_pair's_order": {"agree": 1, "disagree": 0}, "mean_difference": 0.055, "mean_absolute_difference_as_percent_of_the_mean_size": 2.8, "mean_absolute_difference_in_changes_between_members_as_percent_of_their_mean_size": 0.7}}}, {"quantity": "the energy to take off MgX₂(g), in eV", "methods_and_checks": ["r²SCAN+rVV10. Each value is one local removal from the lowest structure that a search found, with ligands from within 5 Å. What stays behind was only relaxed, so a value is an upper bound, and can jump by several eV between members with the atom that was within reach and how well its hole heals. All the methods share those structures, so their agreement doesn't make such a jump a trend in etching. None has been checked against a measurement. RPBE, rev-vdW-DF2 and HSE06 are single points on the r²SCAN+rVV10 structures and lattice, and of those only rev-vdW-DF2 has dispersion. The cell keeps the untreated lattice, so a modified layer can be strained. Energies have no zero-point, thermal or spin–orbit terms, and none is a barrier."], "members": [{"member": "F", "note": "Bonds cut: 6 Mg–F and 6 Mg–O. It had none of its 2 ligands, and took 2 from other atoms.", "r²SCAN+rVV10": 7.06, "RPBE": 5.18, "rev-vdW-DF2": 6.22, "HSE06": 6.38}, {"member": "Cl", "note": "Bonds cut: 6 Mg–O and 1 Cl–H. It had none of its 2 ligands, and took 2 from other atoms.", "r²SCAN+rVV10": 5.04, "RPBE": 3.56, "rev-vdW-DF2": 4.57, "HSE06": 4.44}], "agreement": {"margin": 0.03, "all methods": {"on_each_member's_sign": {"agree": 2, "disagree": 0}, "on_each_pair's_order": {"agree": 1, "disagree": 0}}, "RPBE against r²SCAN+rVV10": {"on_each_member's_sign": {"agree": 2, "disagree": 0}, "on_each_pair's_order": {"agree": 1, "disagree": 0}, "mean_difference": -1.68, "mean_absolute_difference_as_percent_of_the_mean_size": 27.8, "mean_absolute_difference_in_changes_between_members_as_percent_of_their_mean_size": 19.8}, "rev-vdW-DF2 against r²SCAN+rVV10": {"on_each_member's_sign": {"agree": 2, "disagree": 0}, "on_each_pair's_order": {"agree": 1, "disagree": 0}, "mean_difference": -0.655, "mean_absolute_difference_as_percent_of_the_mean_size": 10.8, "mean_absolute_difference_in_changes_between_members_as_percent_of_their_mean_size": 18.3}, "HSE06 against r²SCAN+rVV10": {"on_each_member's_sign": {"agree": 2, "disagree": 0}, "on_each_pair's_order": {"agree": 1, "disagree": 0}, "mean_difference": -0.64, "mean_absolute_difference_as_percent_of_the_mean_size": 10.6, "mean_absolute_difference_in_changes_between_members_as_percent_of_their_mean_size": 4.0}}}, {"quantity": "the energy to take off H₂O(g), in eV", "methods_and_checks": ["r²SCAN+rVV10. Each value is one local removal from the lowest structure that a search found, with ligands from within 5 Å. What stays behind was only relaxed, so a value is an upper bound, and can jump by several eV between members with the atom that was within reach and how well its hole heals. All the methods share those structures, so their agreement doesn't make such a jump a trend in etching. None has been checked against a measurement. RPBE, rev-vdW-DF2 and HSE06 are single points on the r²SCAN+rVV10 structures and lattice, and of those only rev-vdW-DF2 has dispersion. The cell keeps the untreated lattice, so a modified layer can be strained. Energies have no zero-point, thermal or spin–orbit terms, and none is a barrier."], "members": [{"member": "F", "note": "Bonds cut: none. It had 2 of its 2 ligands already.", "r²SCAN+rVV10": 0.65, "RPBE": 0.26, "rev-vdW-DF2": 0.58, "HSE06": 0.46}, {"member": "Cl", "note": "Bonds cut: 3 Mg–O. It had 2 of its 2 ligands already.", "r²SCAN+rVV10": 0.92, "RPBE": 0.56, "rev-vdW-DF2": 0.87, "HSE06": 0.71}], "agreement": {"margin": 0.03, "all methods": {"on_each_member's_sign": {"agree": 2, "disagree": 0}, "on_each_pair's_order": {"agree": 1, "disagree": 0}}, "RPBE against r²SCAN+rVV10": {"on_each_member's_sign": {"agree": 2, "disagree": 0}, "on_each_pair's_order": {"agree": 1, "disagree": 0}, "mean_difference": -0.375, "mean_absolute_difference_as_percent_of_the_mean_size": 47.8, "mean_absolute_difference_in_changes_between_members_as_percent_of_their_mean_size": 11.1}, "rev-vdW-DF2 against r²SCAN+rVV10": {"on_each_member's_sign": {"agree": 2, "disagree": 0}, "on_each_pair's_order": {"agree": 1, "disagree": 0}, "mean_difference": -0.06, "mean_absolute_difference_as_percent_of_the_mean_size": 7.6, "mean_absolute_difference_in_changes_between_members_as_percent_of_their_mean_size": 7.4}, "HSE06 against r²SCAN+rVV10": {"on_each_member's_sign": {"agree": 2, "disagree": 0}, "on_each_pair's_order": {"agree": 1, "disagree": 0}, "mean_difference": -0.2, "mean_absolute_difference_as_percent_of_the_mean_size": 25.5, "mean_absolute_difference_in_changes_between_members_as_percent_of_their_mean_size": 7.4}}}]}